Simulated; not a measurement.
{"formula": "Rb2LiLuF6", "space_group": "Fm-3m", "property": "effective masses", "method": {"name": "r²SCAN without spin–orbit coupling or phonons, as the bare bands' conductivity masses, averaged over each edge's carriers at 300 K", "program": "The DFT code and BoltzTraP2 26.3.1", "known_error": "We have no test on bands as narrow as its holes', whose masses depend strongly on the functional, and whose real carriers often hop as small polarons, while in our tests the electrons' masses of 12 semiconductors were 8% off HSE06's."}, "notes": ["The distance to the next band is the least at one k-point, among the states within 0.1 eV of the edge.", "Spin–orbit coupling on its heavy atoms can change the masses markedly.", "r²SCAN puts lutetium's filled 4f level too high, so it may form the valence top here or mix into it, where a real crystal's doesn't.", "Coordinates of k are in the reciprocal axes of the conventional cell.", "The remaining notes are on the crystal's structure and ground state.", "r²SCAN puts Lu's filled 4f levels above fluorine's 2p band, so a fluoride's gap can be too narrow in r²SCAN. In our tests two Lu fluorides' gaps lay 1.2 to 1.3 eV under those with Y in place of Lu, against 0.2 to 0.3 in HSE06.", "The gap of a halide in r²SCAN is typically 25 to 35% too narrow, by our tests."], "values": {"electron_mass_mₑ": 0.51, "electron_density_of_states_mass_mₑ": 0.5, "effective_density_of_conduction_states_at_300_K_per_cm3": 9e+18, "conduction_bottom_at": "Γ", "distance_to_the_next_conduction_band_eV": 1.39, "hole_mass_mₑ": 20, "hole_density_of_states_mass_mₑ": 46, "effective_density_of_valence_states_at_300_K_per_cm3": 7.8e+21, "valence_top_at": "near k = (0.29, 0.29, 0)", "distance_to_the_next_valence_band_eV": 0.0}, "structure": {"cell": {"a": 8.466}, "sites": [["Rb", "8c", 0.25, 0.25, 0.25], ["Li", "4a", 0, 0, 0], ["Lu", "4b", 0.5, 0.5, 0.5], ["F", "24e", 0.2485, 0, 0]], "relaxed_in": "r²SCAN", "starting_structure": "a guess, made by putting other elements into another crystal's structure, and relaxing or resizing it with learned potentials"}, "ground_state": {"method": "r²SCAN", "program": "dft", "energy_above_hull_meV_per_atom": 13, "magnetic_order": "none"}, "notes_on_the_results": {"notes": ["The valence band comes within 0.02 eV of its top at Γ too."]}, "run_times": {"this_property": ["r²SCAN single point with band energies, 4 runs (10 atoms, 4×4×4 k-mesh): from 8 s (bands at 20 k-points) to 14 s (bands at 93 k-points) on 4 vCPUs (Intel Xeon), summing to 39 s.", "r²SCAN single point with band energies, 2 runs (10 atoms, 4×4×4 k-mesh, bands at 320 k-points): 8 to 16 s each on 16 vCPUs.", "BoltzTraP2, band interpolation and Boltzmann transport (10 atoms, 8 bands, 109 irreducible k-points): 8 s on 4 vCPUs (AMD EPYC).", "Together these used 9.5 vCPU-minutes."]}}